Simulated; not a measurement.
{"formula": "LiAc4CuO8", "space_group": "Cmmm", "property": "Bader charges", "method": {"name": "r²SCAN, with Bader's analysis of the density", "program": "our DFT code", "known_error": "In our tests on over 100 crystals, our DFT code's and VASP's mean charges of an element differed by 0.01 e in the median, and by about 0.3 e at most, in perchlorates, where our DFT code's match a calculation with all the electrons."}, "notes": ["Sites are numbered by element in the order of the structure's list, and are given only where an element's atoms differ by 0.05 e or more.", "A Bader charge is not an oxidation state: in a salt it's usually smaller, and in an alloy it also counts how the atoms share the space.", "Our own script averages the atoms' charges, and gives any maximum of the density on a bond between two like atoms of a non-metal or metalloid to those atoms.", "The values leave out spin–orbit coupling.", "The remaining notes are on the crystal's structure and ground state.", "In our tests on oxides and fluorides of Cu or Ag that is beyond divalent, the gap in r²SCAN was typically 45 to 65% narrower than HSE06's, which may itself be too wide."], "values": {"mean_charges_e": {"Li": 0.92, "Cu": 1.14, "Ac": 2.23, "O": -1.37}, "charges_of_unlike_sites_e": {"O1": -1.45, "O2": -1.29}, "mean_basin_volumes_Å3": {"Li": 4.2, "Cu": 11.9, "Ac": 21.5, "O": 15.1}}, "structure": {"cell": {"a": 5.838, "b": 13.05, "c": 5.84}, "sites": [["Li", "2a", 0, 0, 0], ["Cu", "2c", 0.5, 0, 0.5], ["Ac", "4i", 0, 0.3536, 0], ["Ac", "4j", 0, 0.1473, 0.5], ["O", "8m", 0.25, 0.25, 0.2485], ["O", "8o", 0.2707, 0, 0.2711]], "relaxed_in": "r²SCAN", "starting_structure": "a guess, made by putting other elements into another crystal's structure, and relaxing or resizing it with learned potentials"}, "ground_state": {"method": "r²SCAN", "program": "our DFT code", "energy_above_hull_meV_per_atom": 14, "magnetic_order": "none"}, "run_times": {"this_property": ["Our DFT code, r²SCAN single point with Bader charges (14 atoms, 200 k-points): 35 s on 4 vCPUs (Intel Xeon)."]}}